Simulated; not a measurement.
{"material": "R-3c ScBO₃(10-14) on Pnma ScAlO₃(100)", "family": "junctions of semiconductors and insulators", "design": {"substrate": "ScAlO3", "film": "ScBO3", "fit": 1}, "method": "One abrupt interface between two stoichiometric slabs in vacuum, at 0 K, with the film strained to the substrate. Indices are on the axes of each space group's standard setting. Each crystal was relaxed beforehand in r²SCAN+rVV10 in VASP. The learned potential PET-MAD ranked its faces and endings, and with D3 chose the arrangement, and but for magnetic metals and some other magnets set the film's thinning and inner displacements and each slab's far face, which DFT holds as they are. r²SCAN+rVV10 in our DFT code (PAW, 480 eV, dipole correction) relaxed up to 6 Å on each side of the interface, and the same atoms of each slab alone, for up to three pairs of endings. The values are those of the pair with the highest work of separation less the cost of its two cuts, which is the potential's less what the bare slabs gain in DFT. Band edges are those of the unstrained bulk crystals in HSE06, plus any spin–orbit shift from r²SCAN in VASP, lined up by the atoms' potentials in each slab's middle, and followed to the interface along any field there.", "check_against_measurements": {"summary": "The valence offsets were compared with published measurements on 103 pairs, whatever face was measured, and the conduction offsets on 40, many of them derived from measured gaps. They were 0.91 and 0.93 eV off (root mean square). Half of the valence offsets were within 0.38 eV, but 19 missed by over 1 eV, and the worst by 3.9 eV. Sorted afterwards, those with a face that is said to be made neutral by a partly filled plane, or with a warning of a field, did no better than predicting no change, and those with a gap of over 6 eV were about 1.2 eV off. The work and the dipole are unchecked. About a fifth of the library was added after this comparison: most of its magnets, ordered alloys and semimetals, every crystal of over 24 atoms, and those with Pr, Nd or a noble gas.", "properties": {"valence offset": {"bar": "missed, with a mean error in a change of 0.92 eV, against a bar of 0.35 and 1.76 for predicting no change", "least_change_taken_as_resolved": "0.95 eV"}, "conduction offset": {"bar": "missed, with a mean error in a change of 0.70 eV, against a bar of 0.35 and 1.42 for predicting no change", "least_change_taken_as_resolved": "0.95 eV"}}}, "known_limit": "Our DFT code often warns that a k-mesh, which is shifted off Γ, lacks the crystal's symmetry. For 107 bulk crystals with that warning, the HSE06 gaps were within 0.1 eV of VASP's. Its effect on the slabs is untested.", "warnings": ["Nothing tests how far the two crystals would react in time, or whether this interface could be grown. Other faces, endings or oxygen contents can give very different values."], "substrate": {"formula": "ScAlO3", "space_group": "Pnma", "lattice_lengths_A": [5.224, 7.183, 4.926], "face": "(100)", "cells_in_the_ending": 1, "outer_planes_before_relaxing": "O₂, ScO at 0.7 Å, Al₂O at 1.1 Å, Sc at 1.4 Å", "on_the_relaxed_bare_face": "each element's outermost atom lies at a depth of 0.0 Å for O, 0.6 Å for Sc and 0.9 Å for Al", "hse06_gap_eV": 6.54, "r2scan_rvv10_gap_without_spin_orbit_coupling_eV": 5.15, "spin_orbit_coupling_included": false, "bare_ionisation_energy_eV": 7.93, "bare_electron_affinity_eV": 1.39}, "film": {"formula": "ScBO3", "space_group": "R-3c", "lattice_lengths_A": [4.764, 4.764, 15.254], "face": "(10-14)", "cells_in_the_ending": 1, "outer_planes_before_relaxing": "O₂, Sc₂B₂O₂ at 0.8 Å, O₂ at 1.6 Å, O₂ at 2.8 Å", "on_the_relaxed_bare_face": "each element's outermost atom lies at a depth of 0.0 Å for O, 0.7 Å for B and 0.8 Å for Sc", "note": "The lattice lengths are the unstrained crystal's, and the bare levels the strained film's.", "hse06_gap_eV": 6.32, "r2scan_rvv10_gap_without_spin_orbit_coupling_eV": 4.82, "spin_orbit_coupling_included": false, "bare_ionisation_energy_eV": 8.48, "bare_electron_affinity_eV": 2.16}, "fit": "1 cell of ScBO₃(10-14) on 1 of ScAlO₃(100), with [1-210] along [001], in 35.4 Å² and 140 atoms; the film is strained by +3.4% and −4.1% in the plane and +0.8% along its normal", "values": {"valence_offset_eV": -0.3, "conduction_offset_eV": -0.52, "work_of_separation_J_per_m2": 1.92, "shortest_distance_across_A": 2.03, "interface_dipole_eV": 0.25, "alignment": "staggered (type II), with the lower conduction edge in ScBO₃ and the higher valence edge in ScAlO₃"}, "standard_errors": {}, "definitions": {"valence_offset_eV": "The film's valence edge less the substrate's.", "conduction_offset_eV": "The film's conduction edge less the substrate's.", "work_of_separation_J_per_m2": "The energy to part the interface into two relaxed slabs, with the film still strained.", "shortest_distance_across_A": "The shortest distance between an atom of the substrate and one of the film.", "interface_dipole_eV": "How far joining raises the film's levels against the substrate's, from where a common vacuum level puts them."}, "search": ["the learned potential PET-MAD, with D3's dispersion, relaxed 32 placings, and has a work of separation of 1.98 J/m² for this one", "ScAlO₃ ends, before relaxing and in one cell of its face, in O₂, ScO at 0.7 Å, Al₂O at 1.1 Å, Sc at 1.4 Å", "ScBO₃ ends, before relaxing and in one cell of its face, in O₂, Sc₂B₂O₂ at 0.8 Å, O₂ at 1.6 Å, O₂ at 2.8 Å"], "other_endings": [], "bonding": "shortest distance across 2.03 Å (Sc–O, the film's atom first); contacts within 1.17 times their covalent radii and 0.7 Å of both atoms' shortest: Sc–O 5.7 per nm² at 2.03–2.09 Å, O–Al 2.8 per nm² at 2.05 Å, O–Sc 2.8 per nm² at 2.07 Å", "structure": {"cell_A": [[4.926, 0.0, 0.0], [0.0, 7.183, 0.0], [0.0, 0.0, 50.4]], "symbols": "O O Sc O Al Al O Sc O O O O Sc O Al Al O Sc O O O O Sc O Al Al O Sc O O O O Sc O Al Al O Sc O O O O Sc O Al Al O Sc O O O O Sc O Al Al O Sc O O O O Sc O Al Al O Sc O O O O Sc Sc B B O O O O O O Sc Sc B B O O O O O O Sc Sc B B O O O O O O Sc Sc B B O O O O O O Sc Sc B B O O O O O O Sc Sc B B O O O O O O Sc Sc B B O O O O", "substrate_atoms": 70, "positions_from_the_learned_potential_A": [[3.26, 3.43, 6.68], [3.26, 0.16, 6.68], [2.61, 5.39, 7.28], [0.54, 1.8, 7.21], [4.82, 0.12, 7.63], [4.82, 3.47, 7.63], [4.58, 5.39, 7.6], [2.49, 1.8, 7.68], [1.48, 4.02, 8.52], [1.48, 6.75, 8.52], [4.0, 3.17, 9.2], [4.0, 0.42, 9.2], [0.15, 5.39, 9.77], [1.85, 1.8, 9.86], [2.45, 0.03, 10.12], [2.45, 3.56, 10.12], [3.04, 5.39, 10.29], [4.83, 1.8, 10.53], [0.96, 4.04, 11.16], [0.96, 6.74, 11.16], [3.4, 3.16, 11.73], [3.4, 0.43, 11.73], [2.36, 5.39, 12.38], [0.59, 1.8, 12.52], [0.0, 0.0, 12.74], [0.0, 3.59, 12.74], [4.34, 5.39, 12.97], [2.57, 1.8, 13.11], [1.52, 4.03, 13.76], [1.52, 6.75, 13.76], [3.98, 3.16, 14.34], [3.98, 0.43, 14.34], [0.1, 5.39, 14.99], [1.88, 1.8, 15.13], [2.46, 0.0, 15.36], [2.46, 3.59, 15.36], [3.05, 5.39, 15.58], [4.82, 1.8, 15.72], [0.94, 4.03, 16.37], [0.94, 6.75, 16.37], [3.4, 3.16, 16.95], [3.4, 0.43, 16.95], [2.36, 5.39, 17.6], [0.59, 1.8, 17.74], [0.0, 0.0, 17.97], [0.0, 3.59, 17.97], [4.34, 5.39, 18.19], [2.57, 1.8, 18.33], [1.52, 4.03, 18.99], [1.52, 6.75, 18.99], [3.99, 3.16, 19.56], [3.97, 0.46, 19.55], [0.11, 5.36, 20.21], [1.88, 1.81, 20.4], [2.47, 7.16, 20.55], [2.48, 3.6, 20.58], [3.05, 5.38, 20.79], [4.8, 1.82, 20.96], [0.96, 4.02, 21.61], [0.93, 6.77, 21.51], [3.47, 3.15, 22.19], [3.41, 0.41, 22.14], [2.41, 5.32, 22.86], [0.41, 1.76, 23.06], [0.02, 7.09, 23.06], [0.06, 3.68, 23.28], [4.32, 5.42, 23.33], [2.41, 1.72, 23.37], [1.8, 3.67, 24.05], [1.5, 6.8, 24.05], [3.28, 5.37, 43.72], [0.22, 1.78, 43.72], [1.69, 2.84, 42.88], [1.81, 6.44, 42.88], [4.29, 1.01, 43.01], [4.14, 4.61, 43.01], [2.9, 1.08, 43.11], [0.6, 4.67, 43.12], [4.86, 0.1, 42.11], [3.56, 3.69, 42.12], [1.05, 2.53, 40.96], [2.45, 6.12, 40.96], [4.23, 7.06, 40.15], [4.19, 3.47, 40.16], [1.75, 5.26, 40.13], [1.75, 1.67, 40.13], [0.38, 5.25, 40.14], [3.12, 1.66, 40.14], [2.47, 4.43, 39.31], [1.03, 0.83, 39.31], [3.49, 6.8, 38.16], [0.0, 3.2, 38.17], [1.75, 4.16, 37.33], [1.75, 0.57, 37.33], [4.23, 2.37, 37.33], [4.2, 5.96, 37.33], [2.84, 2.36, 37.33], [0.66, 5.96, 37.33], [0.01, 1.53, 36.49], [3.49, 5.12, 36.49], [1.03, 3.89, 35.34], [2.47, 0.3, 35.34], [4.21, 1.26, 34.51], [4.21, 4.85, 34.51], [1.76, 6.64, 34.51], [1.73, 3.05, 34.51], [0.38, 6.64, 34.51], [3.12, 3.05, 34.51], [2.47, 5.81, 33.67], [1.03, 2.21, 33.67], [3.49, 0.99, 32.52], [0.0, 4.58, 32.52], [1.75, 5.53, 31.68], [1.75, 1.94, 31.68], [4.23, 3.74, 31.68], [4.2, 0.15, 31.68], [2.84, 3.74, 31.68], [0.66, 0.15, 31.68], [0.01, 2.9, 30.85], [3.49, 6.49, 30.85], [1.01, 5.31, 29.72], [2.43, 1.67, 29.71], [4.17, 2.61, 28.89], [4.19, 6.19, 28.83], [1.75, 0.82, 28.87], [1.7, 4.44, 28.91], [0.36, 0.8, 28.84], [3.08, 4.42, 28.89], [2.47, 7.16, 28.05], [0.96, 3.61, 28.1], [3.39, 2.37, 26.99], [0.02, 5.87, 26.71], [1.71, 6.98, 26.06], [1.63, 3.44, 26.12], [4.13, 5.01, 25.98], [4.13, 1.7, 26.04], [2.77, 5.19, 26.08], [0.58, 1.56, 26.09], [4.64, 3.93, 25.31], [3.38, 1.05, 25.08]], "relaxed_positions_A": [[3.26, 3.43, 6.68], [3.26, 0.16, 6.68], [2.61, 5.39, 7.28], [0.54, 1.8, 7.21], [4.82, 0.12, 7.63], [4.82, 3.47, 7.63], [4.58, 5.39, 7.6], [2.49, 1.8, 7.68], [1.48, 4.02, 8.52], [1.48, 6.75, 8.52], [4.0, 3.17, 9.2], [4.0, 0.42, 9.2], [0.15, 5.39, 9.77], [1.85, 1.8, 9.86], [2.45, 0.03, 10.12], [2.45, 3.56, 10.12], [3.04, 5.39, 10.29], [4.83, 1.8, 10.53], [0.96, 4.04, 11.16], [0.96, 6.74, 11.16], [3.4, 3.16, 11.73], [3.4, 0.43, 11.73], [2.36, 5.39, 12.38], [0.59, 1.8, 12.52], [0.0, 0.0, 12.74], [0.0, 3.59, 12.74], [4.34, 5.39, 12.97], [2.57, 1.8, 13.11], [1.52, 4.03, 13.76], [1.52, 6.75, 13.76], [3.98, 3.16, 14.34], [3.98, 0.43, 14.34], [0.1, 5.39, 14.99], [1.88, 1.8, 15.13], [2.46, 0.0, 15.36], [2.46, 3.59, 15.36], [3.05, 5.39, 15.58], [4.82, 1.8, 15.72], [0.94, 4.03, 16.37], [0.94, 6.75, 16.37], [3.4, 3.16, 16.95], [3.4, 0.43, 16.95], [2.36, 5.39, 17.6], [0.59, 1.8, 17.74], [0.0, 0.0, 17.97], [0.0, 3.59, 17.97], [4.34, 5.39, 18.19], [2.57, 1.8, 18.33], [1.52, 4.03, 18.99], [1.52, 6.75, 18.99], [3.99, 3.16, 19.56], [3.97, 0.46, 19.55], [0.11, 5.36, 20.21], [1.88, 1.81, 20.4], [2.47, 7.16, 20.56], [2.47, 3.6, 20.59], [3.05, 5.38, 20.8], [4.8, 1.83, 20.97], [0.96, 4.02, 21.61], [0.93, 6.77, 21.51], [3.47, 3.15, 22.19], [3.41, 0.41, 22.14], [2.4, 5.32, 22.86], [0.41, 1.76, 23.06], [0.02, 7.08, 23.06], [0.06, 3.68, 23.29], [4.32, 5.42, 23.34], [2.41, 1.73, 23.39], [1.8, 3.66, 24.06], [1.5, 6.81, 24.06], [3.28, 5.38, 43.73], [0.22, 1.78, 43.73], [1.69, 2.85, 42.89], [1.81, 6.44, 42.89], [4.29, 1.02, 43.02], [4.14, 4.61, 43.02], [2.89, 1.08, 43.12], [0.6, 4.67, 43.12], [4.86, 0.1, 42.12], [3.56, 3.69, 42.13], [1.05, 2.54, 40.97], [2.45, 6.13, 40.97], [4.23, 7.07, 40.16], [4.19, 3.48, 40.16], [1.75, 5.27, 40.14], [1.74, 1.68, 40.14], [0.37, 5.26, 40.15], [3.12, 1.67, 40.15], [2.47, 4.44, 39.32], [1.03, 0.84, 39.32], [3.49, 6.8, 38.17], [0.0, 3.21, 38.17], [1.75, 4.17, 37.34], [1.75, 0.58, 37.34], [4.23, 2.37, 37.34], [4.2, 5.96, 37.34], [2.84, 2.37, 37.34], [0.66, 5.96, 37.34], [0.01, 1.54, 36.5], [3.49, 5.13, 36.5], [1.03, 3.9, 35.35], [2.47, 0.31, 35.35], [4.21, 1.26, 34.51], [4.21, 4.86, 34.51], [1.76, 6.65, 34.51], [1.73, 3.06, 34.51], [0.38, 6.65, 34.51], [3.12, 3.06, 34.51], [2.47, 5.81, 33.68], [1.03, 2.22, 33.68], [3.49, 0.99, 32.53], [0.0, 4.58, 32.53], [1.75, 5.54, 31.69], [1.75, 1.95, 31.69], [4.23, 3.74, 31.69], [4.2, 0.15, 31.69], [2.84, 3.74, 31.69], [0.66, 0.15, 31.69], [0.01, 2.91, 30.85], [3.49, 6.5, 30.86], [1.01, 5.31, 29.72], [2.42, 1.67, 29.72], [4.17, 2.6, 28.9], [4.19, 6.19, 28.84], [1.74, 0.82, 28.88], [1.7, 4.44, 28.91], [0.36, 0.8, 28.85], [3.08, 4.42, 28.9], [2.47, 7.16, 28.07], [0.95, 3.61, 28.11], [3.39, 2.37, 26.99], [0.03, 5.86, 26.7], [1.71, 6.98, 26.07], [1.63, 3.44, 26.13], [4.13, 5.0, 25.98], [4.13, 1.7, 26.05], [2.77, 5.19, 26.08], [0.58, 1.57, 26.09], [4.63, 3.91, 25.3], [3.39, 1.04, 25.09]], "largest_force_eV_per_A": 0.054}, "run_times": ["structure search with the learned potential PET-MAD and D3 (140 atoms): 400 s on 16 vCPUs (AMD EPYC).", "r²SCAN+rVV10 potentials and edges of a bulk crystal in our DFT code, 2 runs (10 to 20 atoms): 5 s each on 16 vCPUs (AMD EPYC).", "HSE06 band edges of a bulk crystal in our DFT code, 2 runs (10 to 20 atoms): 11 s each on 16 vCPUs (AMD EPYC, Intel Xeon).", "r²SCAN+rVV10 relaxation of a slab in our DFT code, 3 runs (70 to 140 atoms): 63 to 114 s each on 16 vCPUs (Intel Xeon).", "r²SCAN+rVV10 single point of a slab in our DFT code, 3 runs (70 to 140 atoms): 30 to 122 s each on 16 vCPUs (Intel Xeon)."]}